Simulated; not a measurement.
{"series": "Pairs of La on a site of Hf with a defect on a site of Hf in polar orthorhombic HfO2, at the charge 0", "what_changes": "the partner", "about": "These values are gathered from the members' own records, and the series may have further members that aren't given here. A pair of members is compared in the methods that have both. The methods disagree on it if two put it in opposite orders, each by more than any stated margin, and it's otherwise too close to tell if one is within that margin. Signs are counted likewise. A percentage is null where the mean size is within the margin. Agreement between methods doesn't show that they're right.", "quantities": [{"quantity": "the relaxation volume, in Å³", "methods_and_checks": ["Plane-wave PAW DFT, from supercells' stresses, with each method on its own lattice. Against measurements, and as a share of their mean size, HSE06 missed the volumes of 12 dopants in Si, Ge, GaAs and diamond by 20% on average, the pressure shifts of 16 levels in Si, Ge, GaAs and InP by 19%, and the traceless dipoles of 6 defects in Si and diamond by 26%, with every clear sign right. Most of those levels' shifts are largely the band's own. No other host was checked, and so no oxide or nitride."], "members": [{"member": "La on a site of Hf"}, {"member": "Mg on a site of Hf", "HSE06": 13.0, "DD-r²SCAN": 12.9, "r²SCAN": 12.9}, {"member": "Ta on a site of Hf", "HSE06": 10.9, "DD-r²SCAN": 10.9, "r²SCAN": 11.3}, {"member": "Y on a site of Hf", "HSE06": 20.3, "DD-r²SCAN": 20.0, "r²SCAN": 20.5}]}]}